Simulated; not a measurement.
{"material": "P2₁/m NbSe₃(001) on R3m InSe(0001)", "family": "metals on semiconductors and insulators", "design": {"substrate": "InSe R3m", "film": "NbSe3", "fit": 1}, "method": "One abrupt interface between two stoichiometric slabs in vacuum, at 0 K, with the film strained to the substrate. Indices are on the axes of each space group's standard setting. Each crystal was relaxed beforehand in r²SCAN+rVV10 in VASP. The learned potential PET-MAD ranked its faces and endings, and with D3 chose the arrangement, and but for magnetic metals and some other magnets set the film's thinning and inner displacements and each slab's far face, which DFT holds as they are. r²SCAN+rVV10 in our DFT code (PAW, 480 eV, dipole correction) relaxed up to 6 Å on each side of the interface, and the same atoms of each slab alone, for up to three pairs of endings. The values are those of the pair whose joined cell has the lowest energy in that DFT, once their unlike far faces are allowed for. The joined cells have the same atoms, and what one far face costs more than another is taken from single points of the same method, on slabs as wide as one repeat of the ending, which have those far faces, as the potential relaxed them, under the same top. Band edges are those of the unstrained bulk crystals in HSE06, plus any spin–orbit shift, lined up by the atoms' potentials in each slab's middle, and followed to the interface along any field there. The spin–orbit shifts of InSe are from r²SCAN in VASP.", "check_against_measurements": {"summary": "The barriers were compared with published measurements on 249 pairs, whatever face was measured and with a pair's two barriers related by its measured gap, and were 0.45 eV off for electrons and 0.53 for holes (root mean square), with the largest misses on wide gaps. Their differences between two substrates under one metal beat predicting none, though for electrons only narrowly without the gaps of over 5 eV, but those between two metals on one substrate didn't: they were 0.44 eV off against 0.38, though 70% of those measured at 0.2 eV or more had the right sign. The works were compared with those of 62 pairs, mostly from liquid drops on ceramics or glass and then raised by 28% (the median by which the solid metals' calculated surface energies exceed their liquids' measured surface tensions), and were 0.76 J/m² too high on average, most of all on nitrides, SiC and diamond, and their differences were worse than predicting none (1.04 against 0.54 J/m²). The dipole is unchecked. Where two metals' barriers were calculated to differ by 0.65 eV or more, the measured difference was typically a third of that, so a ranking of metals is the calculation's, and may not hold in real contacts. The 25 electron barriers that were calculated at 0.6 eV or less, with 1.5 eV or more for holes, were 0.5 eV too low on average. About a fifth of the library was added after this comparison: most of its magnets, ordered alloys and semimetals, every crystal of over 24 atoms, and those with Pr, Nd or a noble gas. Eleven electron barriers with those metals, seven of them Cr's, were then 0.77 eV off, or 0.43 without Cr on BN, which was 2.2 eV too low. Three more were stopped unfinished.", "properties": {"electron barrier": {"bar": "missed, with an error in a change of substrate of 0.63 eV, against a bar of 0.40 and 1.31 for predicting no change", "least_change_taken_as_resolved": "0.65 eV"}, "hole barrier": {"bar": "missed, with an error in a change of substrate of 0.80 eV, against a bar of 0.40 and 1.71 for predicting no change", "least_change_taken_as_resolved": "0.8 eV"}}, "failed": {"a barrier's change between two metals on one substrate": "an error of 0.44 eV, against a bar of 0.40 and 0.38 for predicting no change", "work of separation": "an error in a change of 1.04 J/m², against a bar of 0.45 and 0.54 for predicting no change"}}, "known_limit": "Against measurements of liquid metals on crystals with a gap, this method's works of separation did worse than predicting no change. They are those of ideal, clean faces, and can be many times the measured ones, above all on diamond, SiC and nitrides. Our DFT code often warns that a k-mesh, which is shifted off Γ, lacks the crystal's symmetry. For 107 bulk crystals with that warning, the HSE06 gaps were within 0.1 eV of VASP's. Its effect on the slabs is untested.", "warnings": ["Nothing tests how far the two crystals would react in time, or whether this interface could be grown. Other faces, endings or oxygen contents can give very different values."], "caution": "Some of these results are doubtful; see the notes after them.", "substrate": {"formula": "InSe", "space_group": "R3m", "lattice_lengths_A": [4.022, 4.022, 25.297], "face": "(0001)", "cells_in_the_ending": 1, "outer_planes_before_relaxing": "Se, In at 1.3 Å", "on_the_relaxed_bare_face": "each element's outermost atom lies at a depth of 0.0 Å for Se and 1.3 Å for In", "hse06_gap_eV": 1.12, "r2scan_rvv10_gap_without_spin_orbit_coupling_eV": 0.8, "spin_orbit_coupling_included": true, "bare_ionisation_energy_eV": 5.68, "bare_electron_affinity_eV": 4.55}, "film": {"formula": "NbSe3", "space_group": "P2_1/m", "lattice_lengths_A": [10.082, 3.496, 15.575], "face": "(001)", "cells_in_the_ending": 1, "outer_planes_before_relaxing": "Se, Se₂ at 0.5 Å, Nb at 1.0 Å, Nb at 2.3 Å", "on_the_relaxed_bare_face": "each element's outermost atom lies at a depth of 0.0 Å for Se and 1.4 Å for Nb", "note": "The lattice lengths are the unstrained crystal's, and the bare levels the strained film's.", "bare_work_function_eV": 5.35}, "fit": "2 cells of NbSe₃(001) on 5 of InSe(0001), with [010] along [10-10], in 70.0 Å² and 108 atoms; the film is strained by −0.3% and −0.4% in the plane and +0.7% along its normal", "values": {"electron_barrier_eV": 0.73, "hole_barrier_eV": 0.4, "work_of_separation_J_per_m2": 0.26, "shortest_distance_across_A": 3.46, "interface_dipole_eV": 0.07}, "standard_errors": {}, "definitions": {"electron_barrier_eV": "The substrate's conduction edge less the Fermi level.", "hole_barrier_eV": "The Fermi level less the substrate's valence edge.", "work_of_separation_J_per_m2": "The energy to part the interface into two relaxed slabs, with the film still strained.", "shortest_distance_across_A": "The shortest distance between an atom of the substrate and one of the film.", "interface_dipole_eV": "How far joining raises the film's levels against the substrate's, from where a common vacuum level puts them."}, "search": ["the learned potential PET-MAD, with D3's dispersion, relaxed 32 placings of 2 pairs of endings, and has a work of separation of 0.28 J/m² for this one", "InSe ends, before relaxing and in one cell of its face, in Se, In at 1.3 Å", "NbSe₃ ends, before relaxing and in one cell of its face, in Se, Se₂ at 0.5 Å, Nb at 1.0 Å, Nb at 2.3 Å"], "other_endings": ["in the same DFT with NbSe₃ ending in Se₃, Nb at 0.8 Å, Nb at 2.0 Å, Se₃ at 2.6 Å, which ranks 0.19 J/m² behind: electron barrier −0.04 eV, hole barrier 1.16 eV, dipole −0.03 eV and work of separation 0.28 J/m², with a bare work function of 4.48 eV for NbSe₃ and Se–Se nearest across (its joined cell's furthest atom, of Nb, moved 0.27 Å; less sure, for charge in r²SCAN's own bands and a negative barrier)"], "bonding": "shortest distance across 3.46 Å (Se–Se, the film's atom first); contacts within 1.17 times their covalent radii and 0.7 Å of both atoms' shortest: none", "structure": {"cell_A": [[0.0, 6.966, 0.0], [-10.055, -3.483, 0.0], [0.0, 0.0, 51.2]], "symbols": "Se In In Se Se In In Se Se In In Se Se In In Se Se In In Se Se In In Se Se In In Se Se In In Se Se In In Se Se In In Se Se In In Se Se In In Se Se In In Se Se In In Se Se In In Se Se Se Se Nb Nb Se Se Se Se Se Se Nb Nb Se Se Se Se Se Se Nb Nb Se Se Se Se Se Se Nb Nb Se Se Se Se Se Se Nb Nb Se Se Se Se Se Se Nb Nb Se Se Se", "substrate_atoms": 60, "positions_from_the_learned_potential_A": [[-6.03, 3.49, 6.51], [-8.04, 2.33, 7.78], [-8.04, 2.32, 10.58], [-4.02, 0.0, 11.85], [-8.04, 2.32, 14.95], [-6.03, 1.16, 16.22], [-6.03, 1.16, 19.01], [-8.04, 2.32, 20.28], [-6.03, 1.16, 23.38], [-8.04, 0.0, 24.65], [-0.01, 0.01, 27.45], [-6.04, 1.15, 28.74], [-2.01, 3.49, 6.51], [-4.02, 2.33, 7.78], [-4.02, 2.32, 10.58], [-0.0, 0.0, 11.85], [-4.02, 2.32, 14.95], [-2.01, 1.16, 16.22], [-2.01, 1.16, 19.01], [-4.02, 2.32, 20.28], [-2.01, 1.16, 23.38], [-4.02, 0.0, 24.66], [-6.05, 3.46, 27.45], [-2.02, 1.15, 28.75], [-4.02, 0.01, 6.51], [-6.03, -1.15, 7.78], [-6.03, -1.16, 10.58], [-2.01, 3.48, 11.85], [-6.03, -1.16, 14.95], [-4.02, 4.64, 16.22], [-4.02, 4.64, 19.01], [-6.03, -1.16, 20.28], [-4.02, 4.64, 23.38], [-6.03, 3.48, 24.66], [-8.03, -0.02, 27.45], [-4.03, 4.62, 28.71], [-8.04, 0.01, 6.51], [-10.05, -1.15, 7.78], [-0.0, 2.32, 10.58], [-6.03, 3.48, 11.85], [-0.0, 2.32, 14.95], [-8.04, -2.32, 16.22], [-8.04, -2.32, 19.01], [0.0, 2.32, 20.28], [-8.04, -2.32, 23.38], [-10.05, -3.48, 24.65], [-2.03, 3.45, 27.44], [-8.04, -2.34, 28.71], [-10.05, -3.48, 6.51], [-2.01, 5.81, 7.78], [-2.01, 5.81, 10.58], [-8.04, 0.0, 11.85], [-2.01, 5.81, 14.95], [-10.06, 1.16, 16.22], [0.0, 4.64, 19.01], [-2.01, 5.81, 20.28], [-0.0, 4.64, 23.38], [-2.01, 3.48, 24.65], [-4.02, -0.0, 27.46], [-0.02, 4.63, 28.64], [-2.98, 1.14, 44.69], [-0.04, 2.89, 44.42], [-6.42, 4.63, 44.47], [-4.65, -0.59, 43.66], [-1.07, 1.15, 42.69], [-9.16, -0.58, 42.29], [-5.76, 4.63, 42.02], [-2.79, 2.89, 41.79], [-0.88, 1.16, 39.97], [-4.49, 4.62, 39.55], [-7.32, -0.63, 39.38], [-2.59, 2.88, 38.92], [-6.44, 4.6, 37.61], [-1.73, 1.15, 37.15], [-8.4, -0.63, 37.16], [-4.6, -0.61, 36.84], [-6.48, 4.6, 34.89], [-2.71, 1.12, 34.45], [-9.43, -0.62, 34.7], [-4.67, -0.62, 34.07], [-8.51, -2.36, 32.98], [-3.77, 4.6, 32.3], [-6.66, -0.63, 32.17], [-9.81, -0.63, 31.59], [-2.98, 4.63, 44.69], [-0.04, 6.38, 44.42], [-6.42, 1.15, 44.47], [-4.65, 2.89, 43.66], [-1.07, 4.64, 42.69], [-9.16, 2.9, 42.29], [-5.76, 1.14, 42.02], [-2.79, -0.59, 41.79], [-0.88, 4.65, 39.97], [-4.49, 1.14, 39.55], [-7.32, 2.86, 39.38], [-2.59, -0.6, 38.92], [-6.44, 1.12, 37.61], [-1.73, 4.63, 37.15], [-8.4, 2.85, 37.16], [-4.6, 2.87, 36.84], [-6.48, 1.12, 34.89], [-2.72, 4.61, 34.47], [-9.43, 2.85, 34.7], [-4.68, 2.86, 34.07], [-8.52, 1.12, 32.97], [-3.78, 1.12, 32.29], [-6.66, 2.86, 32.17], [-9.82, 2.87, 31.61]], "relaxed_positions_A": [[-6.03, 3.49, 6.51], [-8.04, 2.33, 7.78], [-8.04, 2.32, 10.58], [-4.02, 0.0, 11.85], [-8.04, 2.32, 14.95], [-6.03, 1.16, 16.22], [-6.03, 1.16, 19.01], [-8.04, 2.32, 20.28], [-6.03, 1.16, 23.38], [-8.04, -0.0, 24.65], [-0.0, 0.02, 27.43], [-6.03, 1.15, 28.73], [-2.01, 3.49, 6.51], [-4.02, 2.33, 7.78], [-4.02, 2.32, 10.58], [0.0, 0.0, 11.85], [-4.02, 2.32, 14.95], [-2.01, 1.16, 16.22], [-2.01, 1.16, 19.01], [-4.02, 2.32, 20.28], [-2.01, 1.16, 23.38], [-4.02, 0.0, 24.65], [-6.05, 3.46, 27.44], [-2.01, 1.15, 28.73], [-4.02, 0.01, 6.51], [-6.03, -1.15, 7.78], [-6.03, -1.16, 10.58], [-2.01, 3.48, 11.85], [-6.03, -1.16, 14.95], [-4.02, 4.64, 16.22], [-4.02, 4.64, 19.01], [-6.03, -1.16, 20.28], [-4.02, 4.64, 23.38], [-6.03, 3.48, 24.65], [-8.03, -0.02, 27.44], [-4.03, 4.63, 28.7], [-8.04, 0.01, 6.51], [-10.05, -1.15, 7.78], [0.0, 2.32, 10.58], [-6.03, 3.48, 11.85], [0.0, 2.32, 14.95], [-8.04, -2.32, 16.22], [-8.04, -2.32, 19.01], [0.0, 2.32, 20.28], [-8.04, -2.32, 23.38], [-10.06, -3.48, 24.65], [-2.03, 3.45, 27.42], [-8.04, -2.33, 28.71], [-10.05, -3.48, 6.51], [-2.01, 5.81, 7.78], [-2.01, 5.81, 10.58], [-8.04, 0.0, 11.85], [-2.01, 5.81, 14.95], [-10.06, 1.16, 16.22], [0.0, 4.64, 19.01], [-2.01, 5.81, 20.28], [0.0, 4.64, 23.38], [-2.02, 3.48, 24.64], [-4.02, -0.0, 27.45], [-0.02, 4.64, 28.64], [-2.96, 1.14, 44.71], [-0.03, 2.89, 44.44], [-6.41, 4.63, 44.48], [-4.64, -0.6, 43.67], [-1.05, 1.15, 42.71], [-9.15, -0.59, 42.3], [-5.75, 4.62, 42.03], [-2.78, 2.89, 41.8], [-0.87, 1.16, 39.99], [-4.47, 4.62, 39.56], [-7.31, -0.63, 39.4], [-2.58, 2.88, 38.94], [-6.42, 4.6, 37.62], [-1.72, 1.14, 37.17], [-8.39, -0.63, 37.18], [-4.59, -0.62, 36.86], [-6.48, 4.6, 34.9], [-2.7, 1.12, 34.43], [-9.4, -0.62, 34.71], [-4.68, -0.63, 34.07], [-8.51, -2.36, 32.97], [-3.76, 4.6, 32.29], [-6.66, -0.63, 32.16], [-9.85, -0.62, 31.63], [-2.96, 4.62, 44.71], [-0.03, 6.38, 44.44], [-6.41, 1.15, 44.48], [-4.64, 2.89, 43.67], [-1.05, 4.63, 42.71], [-9.15, 2.9, 42.3], [-5.75, 1.14, 42.03], [-2.78, -0.59, 41.8], [-0.87, 4.64, 39.99], [-4.47, 1.14, 39.56], [-7.31, 2.85, 39.4], [-2.58, -0.61, 38.94], [-6.42, 1.12, 37.62], [-1.72, 4.63, 37.17], [-8.39, 2.85, 37.18], [-4.59, 2.87, 36.86], [-6.48, 1.12, 34.9], [-2.7, 4.6, 34.45], [-9.4, 2.86, 34.71], [-4.68, 2.87, 34.07], [-8.51, 1.12, 32.96], [-3.8, 1.12, 32.29], [-6.66, 2.87, 32.16], [-9.86, 2.87, 31.63]], "largest_force_eV_per_A": 0.062}, "notes_on_the_results": {"warnings": ["The comparison with measurements ranked the pairs of endings by their works of separation less the learned potential's costs of cutting their faces, and wasn't repeated with this ranking."]}, "run_times": ["structure search with the learned potential PET-MAD and D3 (108 atoms): 125 s on 16 vCPUs (AMD EPYC).", "r²SCAN+rVV10 potentials and edges of a bulk crystal in our DFT code (4 atoms): 8 s on 16 vCPUs (Intel Xeon).", "HSE06 band edges of a bulk crystal in our DFT code (4 atoms): 13 s on 16 vCPUs (AMD EPYC).", "r²SCAN+rVV10 relaxation of a slab in our DFT code, 5 runs (48 to 108 atoms): 73 to 794 s each on 16 vCPUs (AMD EPYC, Intel Xeon).", "r²SCAN+rVV10 single point of a slab in our DFT code, 5 runs (48 to 108 atoms): 107 to 625 s each on 16 vCPUs (Intel Xeon).", "r²SCAN+rVV10 single points of two or three slabs that differ in their far faces, for the ranking, in our DFT code (24 to 48 atoms): 155 s on 16 vCPUs (Intel Xeon).", "HSE06 band edges of InSe, at listed points and over the zone, in our DFT code (4 atoms): 20 s on 16 vCPUs (AMD EPYC)."]}